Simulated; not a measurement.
{"material": "Im-3m Ta(110) on I4mm Pb₂ZrTiO₆(110) [perovskite (100)]", "family": "metals on semiconductors and insulators", "design": {"substrate": "Pb2ZrTiO6", "film": "Ta", "fit": 1}, "method": "One abrupt interface between two stoichiometric slabs in vacuum, at 0 K, with the film strained to the substrate. Indices are on the axes of each space group's standard setting. Each crystal was relaxed beforehand in r²SCAN+rVV10 in VASP. The learned potential PET-MAD ranked its faces and endings, and with D3 chose the arrangement, and but for magnetic metals and some other magnets set the film's thinning and inner displacements and each slab's far face, which DFT holds as they are. r²SCAN+rVV10 in our DFT code (PAW, 480 eV, dipole correction) relaxed up to 6 Å on each side of the interface, and the same atoms of each slab alone, for up to three pairs of endings. The values are those of the pair with the highest work of separation less the cost of its two cuts, which is the potential's less what the bare slabs gain in DFT. Band edges are those of the unstrained bulk crystals in HSE06, plus any spin–orbit shift, lined up by the atoms' potentials in each slab's middle, and followed to the interface along any field there. The spin–orbit shifts of Pb₂ZrTiO₆ are HSE06's own, on that build. They're how far the whole zone's edges move, against the mean potential, when the coupling is turned on.", "check_against_measurements": {"summary": "The barriers were compared with published measurements on 249 pairs, whatever face was measured and with a pair's two barriers related by its measured gap, and were 0.45 eV off for electrons and 0.53 for holes (root mean square), with the largest misses on wide gaps. Their differences between two substrates under one metal beat predicting none, though for electrons only narrowly without the gaps of over 5 eV, but those between two metals on one substrate didn't: they were 0.44 eV off against 0.38, though 70% of those measured at 0.2 eV or more had the right sign. The works were compared with those of 62 pairs, mostly from liquid drops on ceramics or glass and then raised by 28% (the median by which the solid metals' calculated surface energies exceed their liquids' measured surface tensions), and were 0.76 J/m² too high on average, most of all on nitrides, SiC and diamond, and their differences were worse than predicting none (1.04 against 0.54 J/m²). The dipole is unchecked. Where two metals' barriers were calculated to differ by 0.65 eV or more, the measured difference was typically a third of that, so a ranking of metals is the calculation's, and may not hold in real contacts. The 25 electron barriers that were calculated at 0.6 eV or less, with 1.5 eV or more for holes, were 0.5 eV too low on average. About a fifth of the library was added after this comparison: most of its magnets, ordered alloys and semimetals, every crystal of over 24 atoms, and those with Pr, Nd or a noble gas. Eleven electron barriers with those metals, seven of them Cr's, were then 0.77 eV off, or 0.43 without Cr on BN, which was 2.2 eV too low. Three more were stopped unfinished.", "properties": {"electron barrier": {"bar": "missed, with an error in a change of substrate of 0.63 eV, against a bar of 0.40 and 1.31 for predicting no change", "least_change_taken_as_resolved": "0.65 eV"}, "hole barrier": {"bar": "missed, with an error in a change of substrate of 0.80 eV, against a bar of 0.40 and 1.71 for predicting no change", "least_change_taken_as_resolved": "0.8 eV"}}, "failed": {"a barrier's change between two metals on one substrate": "an error of 0.44 eV, against a bar of 0.40 and 0.38 for predicting no change", "work of separation": "an error in a change of 1.04 J/m², against a bar of 0.45 and 0.54 for predicting no change"}}, "known_limit": "Against measurements of liquid metals on crystals with a gap, this method's works of separation did worse than predicting no change. They are those of ideal, clean faces, and can be many times the measured ones, above all on diamond, SiC and nitrides. Our DFT code often warns that a k-mesh, which is shifted off Γ, lacks the crystal's symmetry. For 107 bulk crystals with that warning, the HSE06 gaps were within 0.1 eV of VASP's. Its effect on the slabs is untested.", "warnings": ["Pb₂ZrTiO₆ is a small ordered cell, which stands for a crystal whose mixed atoms are usually disordered. Its gap and band edges may differ from a random one's by a few tenths of an eV.", "Nothing tests how far the two crystals would react in time, or whether this interface could be grown. Other faces, endings or oxygen contents can give very different values."], "caution": "Some of these results are doubtful; see the notes after them.", "substrate": {"formula": "Pb2ZrTiO6", "space_group": "I4mm", "lattice_lengths_A": [5.683, 5.683, 8.287], "face": "(110)", "cells_in_the_ending": 1, "outer_planes_before_relaxing": "ZrTiO₄, Pb₂O₂ at 2.0 Å", "on_the_relaxed_bare_face": "each element's outermost atom lies at a depth of 0.0 Å for O, 0.3 Å for Zr, 0.3 Å for Ti and 1.6 Å for Pb", "hse06_gap_eV": 3.11, "r2scan_rvv10_gap_without_spin_orbit_coupling_eV": 2.58, "spin_orbit_coupling_included": true, "bare_ionisation_energy_eV": 6.21, "bare_electron_affinity_eV": 3.09}, "film": {"formula": "Ta", "space_group": "Im-3m", "lattice_lengths_A": [3.294, 3.294, 3.294], "face": "(110)", "cells_in_the_ending": 1, "outer_planes_before_relaxing": "Ta, Ta at 2.3 Å", "note": "The lattice lengths are the unstrained crystal's, and the bare levels the strained film's.", "bare_work_function_eV": 5.03}, "fit": "9 cells of Ta(110) on 2 of Pb₂ZrTiO₆(110), with [1-12] along [1-10], in 66.6 Å² and 145 atoms; the film is strained by −0.4% and −3.2% in the plane and +1.9% along its normal", "values": {"electron_barrier_eV": 0.03, "hole_barrier_eV": 3.09, "work_of_separation_J_per_m2": 2.28, "shortest_distance_across_A": 2.04, "interface_dipole_eV": 1.91}, "standard_errors": {"electron_barrier_eV": 0.2, "hole_barrier_eV": 0.2, "interface_dipole_eV": 0.2}, "definitions": {"electron_barrier_eV": "The substrate's conduction edge less the Fermi level.", "hole_barrier_eV": "The Fermi level less the substrate's valence edge.", "work_of_separation_J_per_m2": "The energy to part the interface into two relaxed slabs, with the film still strained.", "shortest_distance_across_A": "The shortest distance between an atom of the substrate and one of the film.", "interface_dipole_eV": "How far joining raises the film's levels against the substrate's, from where a common vacuum level puts them.", "standard_errors": "Rough allowances for tied endings, a field in a slab, charge in r²SCAN's bands or a semimetal's gap on the k-mesh. They aren't statistical, and leave out the method's own error."}, "search": ["the learned potential PET-MAD, with D3's dispersion, relaxed 32 placings of 2 pairs of endings, and has a work of separation of 2.45 J/m² for this one", "Pb₂ZrTiO₆ ends, before relaxing and in one cell of its face, in ZrTiO₄, Pb₂O₂ at 2.0 Å", "Pb₂ZrTiO₆'s indices are on its ordered cell's axes, and its (110) is the (100) face of its parent perovskite"], "other_endings": ["in the same DFT with Pb₂ZrTiO₆ ending in Pb₂O₂, ZrTiO₄ at 2.1 Å, which ranks 0.47 J/m² behind: electron barrier 0.46 eV, hole barrier 2.65 eV, dipole +2.08 eV and work of separation 1.85 J/m², with a bare ionisation energy of 5.60 eV for Pb₂ZrTiO₆ and Ta–O nearest across (its joined cell's furthest atom, of O, moved 1.47 Å; less sure, for a rearranged joined cell and the start of a reaction or of mixing)"], "bonding": "shortest distance across 2.04 Å (Ta–O, the film's atom first); contacts within 1.17 times their covalent radii and 0.7 Å of both atoms' shortest: Ta–O 16.5 per nm² at 2.04–2.56 Å, Ta–Zr 3.0 per nm² at 2.68–2.70 Å, Ta–Ti 1.5 per nm² at 2.81 Å", "structure": {"cell_A": [[5.595, 5.769, 0.0], [-5.949, 5.769, 0.0], [0.0, 0.0, 43.2]], "symbols": "O Pb Pb O Zr Ti O O O O O Pb Pb O Zr Ti O O O O O Pb Pb O Zr Ti O O O O O Pb Pb O Zr Ti O O O O O Pb Pb O Zr Ti O O O O O Pb Pb O Zr Ti O O O O O Pb Pb O Zr Ti O O O O O Pb Pb O Zr Ti O O O O O Pb Pb O Zr Ti O O O O O Pb Pb O Zr Ti O O O O Ta Ta Ta Ta Ta Ta Ta Ta Ta Ta Ta Ta Ta Ta Ta Ta Ta Ta Ta Ta Ta Ta Ta Ta Ta Ta Ta Ta Ta Ta Ta Ta Ta Ta Ta Ta Ta Ta Ta Ta Ta Ta Ta Ta Ta", "substrate_atoms": 100, "positions_from_the_learned_potential_A": [[-1.15, 7.33, 6.67], [-1.86, 9.64, 6.77], [1.29, 1.43, 6.7], [1.72, 3.7, 6.8], [-1.45, 6.9, 8.66], [1.47, 4.09, 8.62], [-2.52, 8.63, 8.72], [-0.03, 5.16, 8.56], [2.82, 5.53, 8.59], [0.63, 2.26, 8.77], [1.74, 3.92, 10.63], [-4.52, 7.1, 10.78], [-1.76, 9.87, 10.73], [-1.23, 6.88, 10.75], [1.51, 4.14, 12.71], [-1.45, 7.01, 12.71], [0.11, 5.5, 12.71], [-2.77, 8.28, 12.71], [0.28, 2.45, 12.71], [3.16, 5.42, 12.71], [-1.26, 6.82, 14.66], [-1.7, 10.05, 14.72], [-4.5, 7.16, 14.72], [1.72, 3.93, 14.78], [-1.47, 7.02, 16.73], [1.52, 4.12, 16.73], [-2.87, 8.38, 16.73], [0.2, 5.4, 16.73], [3.07, 5.33, 16.73], [0.36, 2.53, 16.73], [1.72, 3.93, 18.68], [-4.5, 7.16, 18.74], [-1.7, 10.05, 18.74], [-1.26, 6.82, 18.8], [1.53, 4.11, 20.75], [-1.48, 7.01, 20.74], [0.11, 5.48, 20.8], [-2.82, 8.25, 20.8], [0.22, 2.48, 20.85], [3.16, 5.41, 20.68], [-1.25, 6.77, 22.77], [-1.67, 9.95, 22.78], [-4.62, 6.91, 22.54], [1.78, 4.14, 22.85], [-1.34, 7.1, 24.97], [1.3, 3.73, 24.68], [-2.76, 8.81, 24.92], [-0.04, 5.11, 25.0], [2.23, 6.58, 25.81], [0.34, 2.18, 24.92], [-0.97, 1.56, 6.67], [-1.68, 3.87, 6.77], [1.12, 7.2, 6.7], [1.54, 9.47, 6.8], [4.32, 6.9, 8.66], [1.29, 9.86, 8.62], [-2.34, 2.86, 8.72], [-0.2, 10.93, 8.56], [-2.95, 5.53, 8.59], [0.45, 8.03, 8.77], [-4.03, 3.92, 10.63], [1.26, 7.1, 10.78], [-1.59, 4.1, 10.73], [-1.05, 1.11, 10.75], [1.33, 9.91, 12.71], [4.32, 7.01, 12.71], [-0.07, 11.27, 12.71], [3.0, 8.28, 12.71], [0.1, 8.22, 12.71], [-2.62, 5.42, 12.71], [4.51, 6.82, 14.66], [-1.53, 4.28, 14.72], [1.27, 7.16, 14.72], [1.54, 9.7, 14.78], [4.31, 7.02, 16.73], [1.34, 9.89, 16.73], [2.9, 8.38, 16.73], [0.03, 11.17, 16.73], [-2.7, 5.33, 16.73], [0.18, 8.3, 16.73], [1.54, 9.7, 18.68], [1.27, 7.16, 18.74], [-1.53, 4.28, 18.74], [4.51, 6.82, 18.8], [1.35, 9.85, 20.72], [4.25, 6.99, 20.74], [-5.6, 5.54, 20.82], [2.97, 8.28, 20.75], [0.06, 8.24, 20.84], [-2.6, 5.42, 20.73], [4.39, 6.72, 22.76], [-1.45, 4.36, 22.61], [1.17, 7.07, 22.72], [-3.94, 4.12, 22.76], [4.1, 7.04, 24.83], [-4.24, 4.31, 24.67], [-2.5, 3.19, 25.14], [-0.42, 10.9, 24.84], [-3.14, 5.89, 24.96], [0.4, 8.28, 24.64], [2.96, 3.34, 36.53], [3.23, 4.95, 34.28], [2.96, 3.34, 31.88], [3.18, 4.9, 29.58], [3.02, 3.32, 26.95], [0.98, 5.26, 36.53], [1.25, 6.87, 34.28], [0.98, 5.27, 31.88], [1.25, 6.89, 29.48], [0.92, 5.32, 26.96], [3.5, 6.55, 36.53], [-1.82, 2.38, 34.28], [3.5, 6.55, 31.88], [-1.79, 2.44, 29.49], [3.56, 6.44, 27.51], [0.44, 2.06, 36.53], [0.7, 3.66, 34.28], [0.43, 2.06, 31.88], [0.7, 3.66, 29.47], [0.43, 2.1, 27.11], [-1.0, 7.19, 36.53], [-0.74, 8.79, 34.28], [-1.01, 7.19, 31.88], [-0.7, 8.89, 29.56], [-1.03, 7.21, 27.63], [1.52, 8.47, 36.53], [-3.8, 4.3, 34.28], [1.52, 8.47, 31.88], [-3.81, 4.29, 29.41], [1.51, 8.36, 26.77], [-1.55, 3.98, 36.53], [-1.28, 5.59, 34.28], [-1.55, 3.98, 31.88], [-1.32, 5.5, 29.56], [-1.6, 3.96, 26.91], [-0.46, 10.39, 36.53], [0.16, 0.46, 34.28], [-0.46, 10.4, 31.88], [0.18, 0.45, 29.49], [-0.47, 10.5, 26.86], [-3.53, 5.91, 36.53], [-3.26, 7.51, 34.28], [-3.53, 5.91, 31.88], [-3.29, 7.52, 29.5], [-3.48, 5.94, 27.05]], "relaxed_positions_A": [[-1.15, 7.33, 6.67], [-1.86, 9.64, 6.77], [1.29, 1.43, 6.7], [1.72, 3.7, 6.8], [-1.45, 6.9, 8.66], [1.47, 4.09, 8.62], [-2.52, 8.63, 8.72], [-0.03, 5.16, 8.56], [2.82, 5.53, 8.59], [0.63, 2.26, 8.77], [1.74, 3.92, 10.63], [-4.52, 7.1, 10.78], [-1.76, 9.87, 10.73], [-1.23, 6.88, 10.75], [1.51, 4.14, 12.71], [-1.45, 7.01, 12.71], [0.11, 5.5, 12.71], [-2.77, 8.28, 12.71], [0.28, 2.45, 12.71], [3.16, 5.42, 12.71], [-1.26, 6.82, 14.66], [-1.7, 10.05, 14.72], [-4.5, 7.16, 14.72], [1.72, 3.93, 14.78], [-1.47, 7.02, 16.73], [1.52, 4.12, 16.73], [-2.87, 8.38, 16.73], [0.2, 5.4, 16.73], [3.07, 5.33, 16.73], [0.36, 2.53, 16.73], [1.72, 3.93, 18.68], [-4.5, 7.16, 18.74], [-1.7, 10.05, 18.74], [-1.26, 6.82, 18.8], [1.53, 4.1, 20.78], [-1.49, 6.97, 20.76], [0.15, 5.53, 20.78], [-2.85, 8.2, 20.8], [0.2, 2.49, 20.79], [3.18, 5.38, 20.64], [-1.38, 6.66, 22.72], [-1.6, 9.81, 22.87], [-4.59, 6.89, 22.64], [1.7, 4.15, 22.86], [-1.35, 7.09, 24.93], [1.23, 3.79, 24.68], [-2.82, 8.83, 24.85], [-0.13, 5.14, 25.05], [2.22, 6.72, 25.9], [0.25, 2.25, 24.93], [-0.97, 1.56, 6.67], [-1.68, 3.87, 6.77], [1.12, 7.2, 6.7], [1.54, 9.47, 6.8], [4.32, 6.9, 8.66], [1.29, 9.86, 8.62], [-2.34, 2.86, 8.72], [-0.2, 10.93, 8.56], [-2.95, 5.53, 8.59], [0.45, 8.03, 8.77], [-4.03, 3.92, 10.63], [1.26, 7.1, 10.78], [-1.59, 4.1, 10.73], [-1.05, 1.11, 10.75], [1.33, 9.91, 12.71], [4.32, 7.01, 12.71], [-0.07, 11.27, 12.71], [3.0, 8.28, 12.71], [0.1, 8.22, 12.71], [-2.62, 5.42, 12.71], [4.51, 6.82, 14.66], [-1.53, 4.28, 14.72], [1.27, 7.16, 14.72], [1.54, 9.7, 14.78], [4.31, 7.02, 16.73], [1.34, 9.89, 16.73], [2.9, 8.38, 16.73], [0.03, 11.17, 16.73], [-2.7, 5.33, 16.73], [0.18, 8.3, 16.73], [1.54, 9.7, 18.68], [1.27, 7.16, 18.74], [-1.53, 4.28, 18.74], [4.51, 6.82, 18.8], [1.34, 9.87, 20.73], [4.27, 6.97, 20.79], [-5.58, 5.57, 20.8], [2.92, 8.23, 20.79], [0.03, 8.26, 20.86], [-2.56, 5.35, 20.63], [4.41, 6.76, 22.74], [-1.5, 4.3, 22.64], [1.2, 7.01, 22.64], [-3.88, 4.33, 22.76], [4.14, 6.89, 24.87], [-4.25, 4.22, 24.71], [-2.59, 3.24, 25.22], [-0.44, 10.93, 24.81], [-3.16, 5.89, 25.0], [0.16, 8.38, 24.17], [3.01, 3.41, 36.56], [3.28, 5.02, 34.31], [3.01, 3.41, 31.91], [3.25, 4.95, 29.57], [3.01, 3.4, 26.86], [1.03, 5.33, 36.56], [1.3, 6.94, 34.31], [1.03, 5.34, 31.91], [1.3, 6.94, 29.56], [1.0, 5.43, 27.03], [3.55, 6.62, 36.56], [-1.77, 2.45, 34.31], [3.55, 6.62, 31.91], [-1.74, 2.5, 29.54], [3.65, 6.49, 27.5], [0.49, 2.13, 36.56], [0.76, 3.73, 34.31], [0.48, 2.13, 31.91], [0.75, 3.77, 29.47], [0.46, 2.14, 27.15], [-0.95, 7.26, 36.56], [-0.68, 8.86, 34.31], [-0.96, 7.26, 31.91], [-0.65, 8.92, 29.59], [-1.04, 7.32, 27.58], [1.57, 8.54, 36.56], [-3.75, 4.37, 34.31], [1.57, 8.54, 31.91], [-3.76, 4.34, 29.45], [1.6, 8.41, 27.02], [-1.5, 4.05, 36.56], [-1.23, 5.66, 34.31], [-1.5, 4.05, 31.91], [-1.26, 5.6, 29.56], [-1.54, 4.06, 26.89], [-0.41, 10.46, 36.56], [0.21, 0.53, 34.31], [-0.41, 10.46, 31.91], [0.25, 0.5, 29.52], [-0.41, 10.48, 26.89], [-3.48, 5.98, 36.56], [-3.21, 7.58, 34.31], [-3.48, 5.98, 31.91], [-3.26, 7.61, 29.51], [-3.48, 5.99, 27.04]], "largest_force_eV_per_A": 0.056}, "notes_on_the_results": {"warnings": ["The Fermi level has reached r²SCAN's own conduction band, whose carriers hold it back, so the barriers are less sure. The edges are read just behind the relaxed atoms.", "The joined cell has rearranged, moving an atom of O in Pb₂ZrTiO₆ by 2.0 Å, and another search could end elsewhere.", "The crystals have begun to react or mix, and the values include that. These atoms have lost at least half of their shortest bonds to their own crystal, and are bonded to the other: 1 O of Pb₂ZrTiO₆ (from Ti to Ta).", "The comparison with measurements had no search of the whole zone, and took every spin–orbit shift from r²SCAN, so it doesn't test how the edges of Pb₂ZrTiO₆ are found here."]}, "run_times": ["structure search with the learned potential PET-MAD and D3 (145 atoms): 287 s on 16 vCPUs (Intel Xeon).", "r²SCAN+rVV10 potentials and edges of a bulk crystal in our DFT code (10 atoms): 7 s on 16 vCPUs (AMD EPYC).", "HSE06 band edges of a bulk crystal in our DFT code (10 atoms): 39 s on 16 vCPUs (Intel Xeon).", "r²SCAN+rVV10 relaxation of a slab in our DFT code, 5 runs (45 to 145 atoms): 53 to 1,124 s each on 16 vCPUs (AMD EPYC).", "r²SCAN+rVV10 single point of a slab in our DFT code, 5 runs (45 to 145 atoms): 37 to 273 s each on 16 vCPUs (AMD EPYC).", "HSE06 band edges of Pb₂ZrTiO₆, at listed points and over the zone, in our DFT code (10 atoms): 21 s on 16 vCPUs (AMD EPYC).", "HSE06 band edges of Pb₂ZrTiO₆ over the zone, without and with spin–orbit coupling, each started from r²SCAN, in our DFT code (10 atoms): 351 s on 16 vCPUs (Intel Xeon)."]}